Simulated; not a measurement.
{"property": "energy of slip along a plane", "host": "PtGe", "host_structure": "MnP-type", "slip": "slip by [0 1 0] on (0 0 1)", "series": ["The slip by [0 1 0] on (0 0 1) in MnP-type crystals", "Slip in MnP-type PtGe"], "definition": "It's the generalised stacking-fault energy: the excess over the perfect crystal, for each unit of area, as the crystal above a plane slips on that below. Its highest value is the unstable fault energy, and isn't a dislocation's Peierls barrier. On the straight path the atoms and the cell relax only along the normal. Its second half mirrors its first. On the free path they also relax sideways, at right angles to the vector. No atom relaxes along the vector, and the plane keeps its smallest cell, so a lower route may exist. This slip was chosen for its wide gap and short vector, and needn't be one that the crystal uses. Where the plane has unlike gaps between its layers of atoms, the curve is for one of them, which the structure shows.", "method": "r²SCAN, with plane waves and PAW, in a leaning periodic cell of 32 atoms with no vacuum, and one slip plane in its 25 Å. The learned potential PET-MAD mapped 143 shifts, up to 1.3 Å to either side of the straight path, in each of 3 gaps between atomic planes, and chose the gap. Its lowest route gave the free path's starts. The plane waves faded out smoothly about a cutoff of 570 eV, with Gaussian smearing of 0.2 eV, and energies are taken to zero width. It was relaxed on 9×6×1 (generalised) k-points, and its energy is on 15×10×2 (generalised). The DFT code's search for lower electronic states ran on each final structure, on the coarser mesh, and included magnetic ones. PBEsol, RPBE and LDA repeated the highest points as single points on r²SCAN's structures, at 330, 330 and 330 eV. The structures were scaled by 0.996 for PBEsol, 1.016 for RPBE and 0.990 for LDA, which brings the pure host to that functional's own volume. There is no spin–orbit coupling, and no vibration or temperature. Neighbours are listed out to 3.03 Å, or to 1.22 times the nearest one's distance if that is more.", "known_errors": "The energy of slip hasn't been checked against measurements. Cells half as long again moved six curves' tops by 0.3% on average. A search on a wider grid, with about four times the points, found no lower unbroken path for any of 20 curves drawn at random.", "geometry_r2SCAN": {"vector_in_the_printed_cells_ang": [-3.714, 0.0, 0.0], "its_length_ang": 3.714, "gap_between_the_atomic_planes_ang": 1.067}, "straight_path": {"highest_energy_mJ_per_m2": {"r2SCAN": 1362, "PBEsol": 1369, "RPBE": 1144, "LDA": 1420}, "agreement": "The methods agree on the sign. They span 276, or 21% of their mean size.", "its_share_of_the_vector": 0.5, "steepest_slope_r2SCAN_GPa": 13.72, "curve_r2SCAN": {"share_of_the_vector": [0.071, 0.143, 0.214, 0.286, 0.357, 0.429, 0.5], "energy_mJ_per_m2": [82.6, 316, 657, 999, 1224, 1332, 1362], "restoring_stress_GPa": [6.08, 11.07, 13.71, 11.04, 6.0, 2.46, 0.0], "expansion_along_the_normal_ang": [0.01, 0.05, 0.11, 0.24, 0.38, 0.46, 0.49], "shortest_distance_across_the_plane_ang": ["Pt–Ge 2.50", "Pt–Ge 2.57", "Ge–Ge 2.63", "Ge–Ge 2.60", "Ge–Ge 2.63", "Ge–Ge 2.66", "Ge–Ge 2.67"]}, "at_the_highest_point_r2SCAN": {"on_the_coarser_mesh_mJ_per_m2": 1327, "nearest_inequivalent_atoms": [{"element": "Pt", "height_ang": -4.54, "neighbours_ang": "2 Ge at 2.499, 1 Ge at 2.568, 1 Ge at 2.597, 2 Ge at 2.703, 2 Pt at 2.954, 2 Pt at 2.971", "bader_charge_e": -0.61}, {"element": "Ge", "height_ang": -3.82, "neighbours_ang": "1 Pt at 2.398, 2 Pt at 2.531, 1 Pt at 2.616, 2 Pt at 2.703", "bader_charge_e": 0.68}, {"element": "Ge", "height_ang": -2.7, "neighbours_ang": "2 Pt at 2.482, 1 Pt at 2.568, 2 Pt at 2.647, 1 Pt at 2.703", "bader_charge_e": 0.64}, {"element": "Pt", "height_ang": -2.22, "neighbours_ang": "1 Ge at 2.398, 2 Ge at 2.577, 2 Ge at 2.647, 2 Pt at 2.971, 2 Pt at 2.990", "bader_charge_e": -0.58}, {"element": "Pt", "height_ang": -1.44, "neighbours_ang": "2 Ge at 2.482, 1 Ge at 2.616, 2 Ge at 2.685, 1 Pt at 2.881, 2 Pt at 2.990", "bader_charge_e": -0.63}, {"element": "Ge", "height_ang": -0.78, "neighbours_ang": "2 Pt at 2.577, 1 Ge at 2.666, 2 Pt at 2.685", "bader_charge_e": 0.47}], "cell_ang": [[3.714, 0.0, 0.0], [0.0, 5.773, 0.0], [-1.857, 0.0, 24.995]], "atoms_ang": ["Ge 2.785 1.078 0.316", "Pt 0.928 2.904 0.968", "Pt 0.928 0.017 1.656", "Ge 2.785 3.965 2.315", "Ge 0.928 1.808 3.386", "Pt 2.785 5.756 4.022", "Pt 2.785 2.869 4.725", "Ge 0.928 4.695 5.384", "Ge 2.785 1.078 6.447", "Pt 0.928 2.904 7.110", "Pt 0.928 0.017 7.739", "Ge 2.785 3.965 8.464", "Ge 0.928 1.808 9.580", "Pt 2.785 5.756 10.058", "Pt 2.785 2.869 10.839", "Ge 0.928 4.695 11.496", "Ge 0.928 1.078 13.063", "Pt -0.928 2.904 13.720", "Pt -0.928 0.017 14.501", "Ge 0.928 3.965 14.979", "Ge -0.928 1.808 16.095", "Pt 0.928 5.756 16.820", "Pt 0.928 2.869 17.450", "Ge -0.928 4.695 18.113", "Ge 0.928 1.078 19.175", "Pt -0.928 2.904 19.835", "Pt -0.928 0.017 20.537", "Ge 0.928 3.965 21.174", "Ge -0.928 1.808 22.245", "Pt 0.928 5.756 22.904", "Pt 0.928 2.869 23.591", "Ge -0.928 4.695 24.243"]}}, "free_path": "It leapt 1.2 Å sideways between two points, past a ridge that wasn't calculated, so it gives no barrier.", "perfect_crystal_r2SCAN": {"space_group": "Pnma (62)", "unstrained_cell_to_which_the_indices_refer": {"a_ang": 5.773, "b_ang": 3.714, "c_ang": 6.126, "alpha": 90.0, "beta": 90.0, "gamma": 90.0}, "bulk_modulus_at_fixed_shape_and_sites_GPa": 178, "atoms": [{"element": "Ge", "neighbours_ang": "1 Pt at 2.482, 2 Pt at 2.526, 1 Pt at 2.649, 2 Pt at 2.684", "bader_charge_e": 0.62}, {"element": "Pt", "neighbours_ang": "1 Ge at 2.482, 2 Ge at 2.526, 1 Ge at 2.649, 2 Ge at 2.684, 2 Pt at 2.969, 2 Pt at 3.011", "bader_charge_e": -0.62}]}, "run_times": ["r²SCAN relaxation of the perfect crystal, in the DFT code (8 atoms): 157 s on 8 vCPUs (AMD EPYC).", "a search of paths of slip on the learned potential PET-MAD (16 atoms): 142 s on 16 vCPUs (AMD EPYC).", "r²SCAN single points of the perfect crystal, in the DFT code (32 atoms): 250 s on 8 vCPUs (AMD EPYC).", "r²SCAN relaxations and single points along a slip, in the DFT code, 21 runs (32 atoms): 366 to 1,256 s each on 16 vCPUs (AMD EPYC, AMD EPYC 9755, Intel Xeon).", "PBEsol search for the perfect crystal's volume, in the DFT code (8 atoms): 132 s on 8 vCPUs (Intel Xeon).", "PBEsol single points on r²SCAN's structures, in the DFT code (32 atoms): 231 s on 16 vCPUs (AMD EPYC).", "RPBE search for the perfect crystal's volume, in the DFT code (8 atoms): 168 s on 8 vCPUs (Intel Xeon).", "RPBE single points on r²SCAN's structures, in the DFT code (32 atoms): 491 s on 16 vCPUs (AMD EPYC).", "LDA search for the perfect crystal's volume, in the DFT code (8 atoms): 131 s on 8 vCPUs (Intel Xeon).", "LDA single points on r²SCAN's structures, in the DFT code (32 atoms): 604 s on 16 vCPUs (Intel Xeon)."]}